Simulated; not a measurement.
{"formula": "CaBi2B4O10", "space_group": "P-1", "property": "band gap", "method": {"name": "HSE06, without phonons or spin–orbit coupling, but for the values that name the coupling", "program": "dft", "known_error": "In our tests on 56 compounds of Tl, Pb or Bi, HSE06 without spin–orbit coupling missed the measured gap by 0.5 eV on average, and was usually too wide."}, "notes": ["HSE06's band edges were sought on its k-mesh, at points where the ground state's bands lie at or near their edges, and where its own levels pointed to a narrower gap. So a place that symmetry doesn't fix is usually taken from those bands, and is only rough.", "The change that spin–orbit coupling makes to the gap is from HSE06 made self-consistent with it.", "In our tests on 16 gaps under 4 eV, HSE06 with the coupling was 0.2 eV narrower than measured on average, and it can be 1 eV narrower in an ionic crystal.", "Coordinates of k are in the reciprocal axes of the conventional cell."], "structure": {"cell": {"a": 6.651, "b": 6.867, "c": 9.566, "alpha": 93.68, "beta": 108.69, "gamma": 100.78}, "sites": [["Ca", "2i", 0.0331, 0.3754, 0.1727], ["Bi", "2i", 0.2613, 0.8694, 0.3286], ["Bi", "2i", 0.3059, 0.4689, 0.6002], ["B", "2i", 0.1473, 0.8826, 0.6331], ["B", "2i", 0.204, 0.1786, 0.8309], ["B", "2i", 0.3891, 0.6998, 0.0627], ["B", "2i", 0.4063, 0.2561, 0.1055], ["O", "2i", 0.0652, 0.3056, 0.7518], ["O", "2i", 0.0728, 0.6775, 0.6074], ["O", "2i", 0.1112, 0.9684, 0.7577], ["O", "2i", 0.1967, 0.6522, 0.0814], ["O", "2i", 0.2181, 0.1856, 0.989], ["O", "2i", 0.2453, 0.988, 0.5479], ["O", "2i", 0.3524, 0.6112, 0.4114], ["O", "2i", 0.3945, 0.6946, 0.918], ["O", "2i", 0.4044, 0.2911, 0.2456], ["O", "2i", 0.4214, 0.2443, 0.8199]], "relaxed_in": "r²SCAN", "starting_structure": "a guess, made by putting other elements into another crystal's structure, and relaxing or resizing it with learned potentials"}, "values": {"band_gap_eV": 4.88, "gap_type": "indirect, but nearly direct", "valence_top_at": "near k = (0.34, 0.37, −0.09)", "conduction_bottom_at": "near k = (0.36, 0.17, −0.12)", "least_direct_gap_eV": 4.91, "least_direct_gap_at": "near k = (0.35, 0.27, −0.15)", "band_gap_with_spin_orbit_eV": 4.22, "gap_type_with_spin_orbit": "indirect", "least_direct_gap_with_spin_orbit_eV": 4.3}, "ground_state": {"method": "r²SCAN", "program": "dft", "energy_above_hull_meV_per_atom": 0, "band_gap_eV": 4.1, "band_gap_with_spin_orbit_eV": 3.47, "magnetic_order": "none"}, "notes_on_the_results": {"notes": ["At their nearest, the two edges' k-points lie 0.19 Å⁻¹ apart."]}, "run_times": {"this_property": ["HSE06 single point with band energies, 2 runs (34 atoms): 31 s (12 k-points, bands at 4 k-points) and 53 s (18 k-points, bands at 9 k-points) on 16 vCPUs (AMD EPYC).", "HSE06+SOC single point with band energies (34 atoms, 12 k-points, bands at 4 k-points): 3.0 min on 32 vCPUs (AMD EPYC).", "Together these used 2.0 vCPU-hours."]}}